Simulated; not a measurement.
{"material": "Pmc2₁ AlGaN₂(100) [wurtzite (11-20)] on Pnnm FeP₂(010)", "family": "junctions of semiconductors and insulators", "design": {"substrate": "FeP2", "film": "AlGaN2", "fit": 1}, "method": "One abrupt interface between two stoichiometric slabs in vacuum, at 0 K, with the film strained to the substrate. Indices are on the axes of each space group's standard setting. Each crystal was relaxed beforehand in r²SCAN+rVV10 in VASP. The learned potential PET-MAD ranked its faces and endings, and with D3 chose the arrangement, and but for magnetic metals and some other magnets set the film's thinning and inner displacements and each slab's far face, which DFT holds as they are. r²SCAN+rVV10 in our DFT code (PAW, 480 eV, dipole correction) relaxed up to 6 Å on each side of the interface, and the same atoms of each slab alone, for up to three pairs of endings. The values are those of the pair with the highest work of separation less the cost of its two cuts, which is the potential's less what the bare slabs gain in DFT. Band edges are those of the unstrained bulk crystals in HSE06, plus any spin–orbit shift from r²SCAN in VASP, lined up by the atoms' potentials in each slab's middle, and followed to the interface along any field there.", "check_against_measurements": {"summary": "The valence offsets were compared with published measurements on 103 pairs, whatever face was measured, and the conduction offsets on 40, many of them derived from measured gaps. They were 0.91 and 0.93 eV off (root mean square). Half of the valence offsets were within 0.38 eV, but 19 missed by over 1 eV, and the worst by 3.9 eV. Sorted afterwards, those with a face that is said to be made neutral by a partly filled plane, or with a warning of a field, did no better than predicting no change, and those with a gap of over 6 eV were about 1.2 eV off. The work and the dipole are unchecked. About a fifth of the library was added after this comparison: most of its magnets, ordered alloys and semimetals, every crystal of over 24 atoms, and those with Pr, Nd or a noble gas.", "properties": {"valence offset": {"bar": "missed, with a mean error in a change of 0.92 eV, against a bar of 0.35 and 1.76 for predicting no change", "least_change_taken_as_resolved": "0.95 eV"}, "conduction offset": {"bar": "missed, with a mean error in a change of 0.70 eV, against a bar of 0.35 and 1.42 for predicting no change", "least_change_taken_as_resolved": "0.95 eV"}}}, "warnings": ["Under this face, AlGaN₂'s ordered cell has planes with unlike shares of Ga and Al, where a random alloy's are alike. So its bare levels and the values belong to this ordering and ending, and needn't be the alloy's.", "AlGaN₂ is a small ordered cell, which stands for a crystal whose mixed atoms are usually disordered. Its gap and band edges may differ from a random one's by a few tenths of an eV.", "Nothing tests how far the two crystals would react in time, or whether this interface could be grown. Other faces, endings or oxygen contents can give very different values."], "substrate": {"formula": "FeP2", "space_group": "Pnnm", "lattice_lengths_A": [4.918, 5.621, 2.711], "face": "(010)", "cells_in_the_ending": 1, "outer_planes_before_relaxing": "P, Fe at 0.7 Å, P at 1.5 Å, P at 2.8 Å", "on_the_relaxed_bare_face": "each element's outermost atom lies at a depth of 0.0 Å for P and 0.9 Å for Fe", "hse06_gap_eV": 1.61, "r2scan_rvv10_gap_without_spin_orbit_coupling_eV": 0.68, "spin_orbit_coupling_included": false, "bare_ionisation_energy_eV": 6.52, "bare_electron_affinity_eV": 4.9}, "film": {"formula": "AlGaN2", "space_group": "Pmc2_1", "lattice_lengths_A": [3.141, 5.435, 5.088], "face": "(100)", "cells_in_the_ending": 1, "outer_planes_before_relaxing": "Ga₂N₂, Al₂N₂ at 1.6 Å", "on_the_relaxed_bare_face": "each element's outermost atom lies at a depth of 0.0 Å for N, 0.2 Å for Ga and 1.5 Å for Al", "note": "The lattice lengths are the unstrained crystal's, and the bare levels the strained film's.", "hse06_gap_eV": 4.39, "r2scan_rvv10_gap_without_spin_orbit_coupling_eV": 3.55, "spin_orbit_coupling_included": true, "bare_ionisation_energy_eV": 6.89, "bare_electron_affinity_eV": 2.5}, "fit": "1 cell of AlGaN₂(100) on 2 of FeP₂(010), with [001] along [100], in 26.7 Å² and 96 atoms; the film is strained by −0.2% and −3.3% in the plane and +1.2% along its normal", "values": {"valence_offset_eV": -0.94, "conduction_offset_eV": 1.83, "work_of_separation_J_per_m2": 2.13, "shortest_distance_across_A": 1.66, "interface_dipole_eV": -0.57, "alignment": "straddling (type I), with the lower conduction edge in FeP₂ and the higher valence edge in FeP₂"}, "standard_errors": {"work_of_separation_J_per_m2": 0.06, "valence_offset_eV": 0.17, "conduction_offset_eV": 0.17, "interface_dipole_eV": 0.31, "shortest_distance_across_A": 0.02}, "definitions": {"valence_offset_eV": "The film's valence edge less the substrate's.", "conduction_offset_eV": "The film's conduction edge less the substrate's.", "work_of_separation_J_per_m2": "The energy to part the interface into two relaxed slabs, with the film still strained.", "shortest_distance_across_A": "The shortest distance between an atom of the substrate and one of the film.", "interface_dipole_eV": "How far joining raises the film's levels against the substrate's, from where a common vacuum level puts them.", "standard_errors": "Rough allowances for tied endings, a field in a slab, charge in r²SCAN's bands or a semimetal's gap on the k-mesh. They aren't statistical, and leave out the method's own error."}, "search": ["the learned potential PET-MAD, with D3's dispersion, relaxed 32 placings of 2 pairs of endings, and has a work of separation of 2.42 J/m² for this one", "FeP₂ ends, before relaxing and in one cell of its face, in P, Fe at 0.7 Å, P at 1.5 Å, P at 2.8 Å", "AlGaN₂ ends, before relaxing and in one cell of its face, in Ga₂N₂, Al₂N₂ at 1.6 Å", "AlGaN₂'s indices are on its ordered cell's axes, and its (100) is the (11-20) face of its parent wurtzite"], "other_endings": ["in the same DFT with AlGaN₂ ending in Al₂N₂, Ga₂N₂ at 1.6 Å, which ranks 0.12 J/m² behind: valence offset −1.28 eV, conduction offset +1.49 eV, dipole −1.20 eV and work of separation 2.02 J/m², with a bare ionisation energy of 6.60 eV for AlGaN₂ and N–P nearest across (its joined cell's furthest atom, of Al, moved 0.25 Å)", "another pair of endings ties with the first, in this ranking or in the potential's alone, so its values could have come first"], "bonding": "shortest distance across 1.66 Å (N–P, the film's atom first); contacts within 1.17 times their covalent radii and 0.7 Å of both atoms' shortest: N–P 3.8 per nm² at 1.66 Å, Ga–P 3.8 per nm² at 2.28 Å, N–Fe 3.8 per nm² at 2.33 Å, Ga–Fe 7.5 per nm² at 2.44–2.84 Å", "structure": {"cell_A": [[0.0, 4.918, 0.0], [-5.422, 0.0, 0.0], [0.0, 0.0, 53.76]], "symbols": "P Fe P P Fe P P Fe P P Fe P P Fe P P Fe P P Fe P P Fe P P Fe P P Fe P P Fe P P Fe P P Fe P P Fe P P Fe P P Fe P Al Al N N Ga Ga N N Al Al N N Ga Ga N N Al Al N N Ga Ga N N Al Al N N Ga Ga N N Al Al N N Ga Ga N N Al Al N N Ga Ga N N", "substrate_atoms": 48, "positions_from_the_learned_potential_A": [[-2.71, 4.11, 6.83], [-1.36, 2.54, 7.66], [-2.71, 0.9, 8.27], [-1.36, 3.31, 9.65], [-2.71, 0.01, 10.36], [-1.35, 1.61, 11.09], [-2.71, 4.08, 12.42], [-1.36, 2.46, 13.15], [-2.71, 0.84, 13.89], [-1.36, 3.3, 15.23], [-2.71, 0.0, 15.96], [-1.36, 1.62, 16.7], [-2.71, 4.08, 18.04], [-1.36, 2.46, 18.77], [-2.71, 0.84, 19.51], [-1.36, 3.3, 20.85], [-2.71, 0.0, 21.58], [-1.36, 1.62, 22.32], [-2.71, 4.08, 23.65], [-1.36, 2.45, 24.39], [-2.71, 0.83, 25.12], [-1.33, 3.33, 26.45], [-2.71, 0.02, 27.22], [-1.22, 1.62, 27.86], [-5.42, 4.11, 6.83], [-4.07, 2.54, 7.66], [-5.42, 0.9, 8.27], [-4.07, 3.31, 9.65], [-5.42, 0.01, 10.36], [-4.07, 1.61, 11.09], [0.0, 4.08, 12.42], [-4.07, 2.46, 13.15], [0.0, 0.84, 13.89], [-4.07, 3.3, 15.23], [0.0, 0.0, 15.96], [-4.07, 1.62, 16.7], [0.0, 4.08, 18.04], [-4.07, 2.46, 18.77], [0.0, 0.84, 19.51], [-4.07, 3.3, 20.85], [0.0, 0.0, 21.58], [-4.07, 1.62, 22.32], [-0.0, 4.07, 23.64], [-4.06, 2.46, 24.37], [-5.42, 0.83, 25.09], [-4.06, 3.34, 26.41], [-0.01, 0.02, 27.13], [-4.05, 1.63, 27.74], [-4.02, 0.08, 46.71], [-0.07, 2.54, 46.71], [-3.86, 1.83, 46.93], [-0.23, 4.29, 46.93], [-2.95, 2.44, 45.37], [-1.14, 4.89, 45.37], [-2.99, 4.37, 45.31], [-1.1, 1.91, 45.31], [-3.86, 4.91, 43.71], [-0.23, 2.45, 43.71], [-3.87, 1.86, 43.74], [-0.21, 4.31, 43.74], [-2.95, 2.44, 42.15], [-1.13, 4.9, 42.14], [-2.99, 4.37, 42.14], [-1.1, 1.91, 42.14], [-3.85, 4.91, 40.56], [-0.24, 2.44, 40.56], [-3.88, 1.86, 40.56], [-0.2, 4.3, 40.56], [-2.96, 2.45, 38.97], [-1.13, 4.9, 38.97], [-2.99, 4.38, 38.97], [-1.1, 1.91, 38.97], [-3.85, 4.91, 37.38], [-0.24, 2.44, 37.38], [-3.88, 1.86, 37.38], [-0.2, 4.3, 37.38], [-2.96, 2.45, 35.79], [-1.13, 4.9, 35.79], [-2.99, 4.38, 35.79], [-1.1, 1.91, 35.79], [-3.85, 4.9, 34.2], [-0.24, 2.44, 34.22], [-3.9, 1.85, 34.22], [-0.2, 4.31, 34.19], [-2.97, 2.46, 32.67], [-1.12, 4.89, 32.6], [-2.97, 4.39, 32.6], [-1.12, 1.91, 32.63], [-3.79, 0.03, 30.99], [-0.26, 2.42, 31.08], [-3.92, 1.86, 31.12], [-0.13, 4.29, 31.04], [-3.15, 2.6, 29.58], [-0.94, 4.34, 29.29], [-2.88, 4.47, 29.42], [-1.21, 2.19, 29.42]], "relaxed_positions_A": [[-2.71, 4.11, 6.83], [-1.36, 2.54, 7.66], [-2.71, 0.9, 8.27], [-1.36, 3.31, 9.65], [-2.71, 0.01, 10.36], [-1.35, 1.61, 11.09], [-2.71, 4.08, 12.42], [-1.36, 2.46, 13.15], [-2.71, 0.84, 13.89], [-1.36, 3.3, 15.23], [-2.71, 0.0, 15.96], [-1.36, 1.62, 16.7], [-2.71, 4.08, 18.04], [-1.36, 2.46, 18.77], [-2.71, 0.84, 19.51], [-1.36, 3.3, 20.85], [-2.71, 0.0, 21.58], [-1.36, 1.62, 22.32], [-2.71, 4.08, 23.66], [-1.36, 2.45, 24.41], [-2.71, 0.84, 25.14], [-1.34, 3.32, 26.49], [-2.72, 0.02, 27.22], [-1.23, 1.61, 27.9], [-5.42, 4.11, 6.83], [-4.07, 2.54, 7.66], [-5.42, 0.9, 8.27], [-4.07, 3.31, 9.65], [-5.42, 0.01, 10.36], [-4.07, 1.61, 11.09], [0.0, 4.08, 12.42], [-4.07, 2.46, 13.15], [0.0, 0.84, 13.89], [-4.07, 3.3, 15.23], [0.0, 0.0, 15.96], [-4.07, 1.62, 16.7], [0.0, 4.08, 18.04], [-4.07, 2.46, 18.77], [0.0, 0.84, 19.51], [-4.07, 3.3, 20.85], [0.0, 0.0, 21.58], [-4.07, 1.62, 22.32], [-0.0, 4.07, 23.64], [-4.06, 2.47, 24.38], [-5.41, 0.84, 25.11], [-4.07, 3.34, 26.43], [-0.02, 0.04, 27.16], [-4.06, 1.62, 27.78], [-4.02, 0.07, 46.77], [-0.07, 2.53, 46.77], [-3.86, 1.83, 47.0], [-0.23, 4.29, 47.0], [-2.95, 2.43, 45.43], [-1.14, 4.89, 45.43], [-2.99, 4.36, 45.38], [-1.1, 1.9, 45.38], [-3.86, 4.9, 43.78], [-0.23, 2.44, 43.78], [-3.87, 1.85, 43.8], [-0.22, 4.31, 43.8], [-2.96, 2.44, 42.21], [-1.13, 4.89, 42.21], [-2.99, 4.37, 42.21], [-1.1, 1.91, 42.21], [-3.85, 4.9, 40.62], [-0.24, 2.43, 40.62], [-3.88, 1.85, 40.62], [-0.2, 4.3, 40.62], [-2.96, 2.44, 39.03], [-1.14, 4.89, 39.04], [-3.0, 4.37, 39.04], [-1.1, 1.9, 39.03], [-3.85, 4.9, 37.45], [-0.24, 2.43, 37.44], [-3.88, 1.85, 37.44], [-0.2, 4.3, 37.45], [-2.96, 2.44, 35.86], [-1.14, 4.89, 35.86], [-3.0, 4.37, 35.86], [-1.1, 1.9, 35.86], [-3.85, 4.9, 34.26], [-0.24, 2.43, 34.27], [-3.9, 1.84, 34.29], [-0.21, 4.3, 34.26], [-2.97, 2.46, 32.72], [-1.12, 4.88, 32.66], [-2.97, 4.38, 32.67], [-1.13, 1.9, 32.69], [-3.79, 0.01, 31.04], [-0.26, 2.4, 31.13], [-3.93, 1.85, 31.18], [-0.13, 4.28, 31.11], [-3.16, 2.6, 29.63], [-0.92, 4.36, 29.34], [-2.86, 4.45, 29.5], [-1.22, 2.15, 29.47]], "largest_force_eV_per_A": 0.052}, "run_times": ["structure search with the learned potential PET-MAD and D3 (96 atoms): 136 s on 16 vCPUs (Intel Xeon).", "r²SCAN+rVV10 potentials and edges of a bulk crystal in our DFT code, 2 runs (6 to 8 atoms): 5 to 7 s each on 16 vCPUs (AMD EPYC).", "HSE06 band edges of a bulk crystal in our DFT code, 2 runs (6 to 8 atoms): 6 to 7 s each on 16 vCPUs (AMD EPYC).", "r²SCAN+rVV10 relaxation of a slab in our DFT code, 5 runs (48 to 96 atoms): 40 to 637 s each on 16 vCPUs (AMD EPYC, Intel Xeon).", "r²SCAN+rVV10 single point of a slab in our DFT code, 5 runs (48 to 96 atoms): 17 to 78 s each on 16 vCPUs (AMD EPYC, Intel Xeon)."]}